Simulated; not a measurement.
{"formula": "Y5Sn3C", "space_group": "P6_3/mcm", "property": "plasma frequency and Fermi velocity", "method": {"name": "r²SCAN", "program": "The DFT code and BoltzTraP2 26.3.1", "known_error": "In our tests on 28 metals, its plasma frequencies missed the measured ones by 13% in the median and were mostly too high, most of all in the magnets Fe and FeSn, at 1.7 and 2.6 times the measured."}, "notes": ["BoltzTraP2 interpolated the bands from 13571 irreducible k-points. The sums over the Fermi surface are at 300 K, without spin–orbit coupling. The plasma frequency is Drude's, unscreened. All electrons are taken to have one mean free path λ, which isn't calculated. Correlations that make electrons heavier are left out.", "These are the figures of the magnetic order that is given, and can change much with that order."], "caution": "The crystal's structure or ground state is in some doubt; see the notes after the results.", "structure": {"cell": {"a": 8.955, "c": 6.57}, "sites": [["Y", "4d", "1/3", "2/3", 0], ["Y", "6g", 0.2123, 0, 0.25], ["Sn", "6g", 0.5905, 0, 0.25], ["C", "2b", 0, 0, 0]], "relaxed_in": "r²SCAN", "starting_structure": "a guess, made by putting other elements into another crystal's structure, and relaxing or resizing it with learned potentials"}, "values": {"plasma_frequency_eV": 1.96, "rms_fermi_velocity_1e5_m_per_s": 2.36, "resistivity_times_mean_free_path_1e-16_ohm_m2": 33.5, "lowest_plasma_frequency_eV": 1.19, "highest_plasma_frequency_eV": 2.95, "resistivity_times_mean_free_path_along_best_axis_1e-16_ohm_m2": 16.1, "resistivity_times_mean_free_path_along_worst_axis_1e-16_ohm_m2": 72.6, "spin_polarisation_of_current_percent": -19}, "ground_state": {"method": "r²SCAN", "program": "dft", "energy_above_hull_meV_per_atom": 17, "magnetic_order": "ferromagnetic", "kind_of_order_is_decided_in_this_method": false}, "notes_on_the_results": {"notes": ["The plasma frequency is 1.19 eV in the ab plane and 2.95 along c, with a root mean square of 1.96.", "The resistivity times λ is 72.6 × 10⁻¹⁶ Ω m² in the ab plane and 16.1 along c, with a harmonic mean of 33.5.", "The mean plasma frequency is 1.25 eV for the majority spin and 1.51 eV for the minority spin, which add in squares. In these sums the two spins have 0.33 and 0.35 states per eV and atom, with root-mean-square velocities of 2.16 and 2.53 × 10⁵ m/s. With one relaxation time, the current's spin polarisation is 19%, in favour of the minority spin.", "The remaining notes are on the crystal's structure and ground state.", "The magnetic order is undecided, since a rougher run with opposed spins, which are slight within the atomic spheres, ended near or below parallel spins and wasn't followed up. DFT often gives a metal weak moments that the real one lacks, so this one's may not be real."]}, "run_times": {"this_property": ["r²SCAN single point with band energies, 41 runs (18 atoms, 288 k-points, spin-polarised): from 29 s (bands at 24 k-points) to 5.2 min (bands at 715 k-points) on 16 vCPUs, summing to 87 min.", "BoltzTraP2, band interpolation and Boltzmann transport, 6 runs (18 atoms, 17 bands): from 3 s (24 irreducible k-points) to 36 s (1,890 irreducible k-points) on 4 vCPUs (AMD EPYC), summing to 60 s.", "BoltzTraP2, band interpolation and Boltzmann transport, 2 runs (18 atoms, 17 bands): 2.9 min (4,901 irreducible k-points) and 22 min (13,571 irreducible k-points) on 32 vCPUs.", "Together these used 36 vCPU-hours."]}}